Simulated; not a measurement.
{"subject": "Diffusion of N along the coincidence interface of W(001) with TiN(001)", "series": ["Solutes and the host's own atoms diffusing along the coincidence interface of W(001) with TiN(001), in which the moving element changes", "Diffusion of N along interfaces of W (bcc), in which the liner or cap changes"], "method": "Plane-wave PAW r²SCAN, at a cutoff of 510 eV, with no spin–orbit coupling, zero-point energy, tunnelling or entropy. The periodic cell has 143 sites and one defect, 9.0 Å from its images. Its size is fixed, as are the atoms at its second interface, 14.6 Å away through the W and 8.7 Å on the other side. The perfect crystal's cell has 128 sites, and meshes that are about as dense. A learned potential proposed the defect's forms and the hops between them, some of several atoms at once, from 4.5 Å into the W, where heights are negative, to 1.0 Å beyond the interface. The guest wasn't tried on the sites of the TiN or inside that, where it may lie lower. An optimiser of ours then relaxed on r²SCAN's forces the forms that might be lowest, and the forms and saddles of the lowest routes, aiming at 0.03 eV/Å, on 5 k-points and with a Gaussian smearing of 0.25 eV. Those runs had no spin. For some lesser hop it found only a path that stays under the route's top, and no saddle. Hops in which atoms pass from site to site in a ring round the cell were left out. Each relaxed hop was traced from end to end, in steps that move no atom by more than about 1 Å, so a short one may have no points but its ends and its top. No frequencies were calculated. Each energy is a single point on 30 k-points, with a search for lower electronic states, extrapolated from a smearing of 0.15 eV. There the program solves a few k-points and interpolates to the rest, and the search's trials take a coarser mesh. The other methods are such single points on r²SCAN's deciding structures, on 30 k-points, scaled to their own volume of W: PBEsol (480 eV, lengths × 0.9952) and RPBE (480 eV, lengths × 1.0091). Lengths, charges and moments are r²SCAN's. A route is a chain of hops that carries N on without end, at least partly along the named direction, and its migration barrier is its highest point over that defect's lowest form. Each activation energy counts from the lowest state in its own cell, so where the interface binds the mover it can have a higher one than the crystal and still carry more. An activation energy adds the cost of forming that defect from the lowest state of N in the same cell, with the host's atoms taken from or given to the perfect crystal. N was made to travel only as an interstitial.", "known_errors": "In random cases without a gap, a second search, twice as hard and on another potential, changed the easiest direction's value by 0.03 eV on average (2% of the mean value), and by over 0.1 eV in 4 of 32, and the other direction's by 0.02 eV on average (1% of the mean value), and by over 0.1 eV in 3 of 32. In tests, mostly of metals' grain boundaries, a new search in a cell of about twice the area changed the easiest direction's value by 0.15 eV on average (8% of the mean value), and by over 0.1 eV in 7 of 12, and the other direction's by 0.13 eV on average (6% of the mean value), and by over 0.1 eV in 3 of 11. One ordered boundary or interface at 0 K isn't a real one, which is more disordered and has many routes.", "lab_check": "This sort missed its lab check, of activation energies along wires' interfaces. Differences between liners or caps were off by 0.39 eV, or 128% of their measured size. Real liners and caps are often amorphous, and ours are crystals.", "clean_interface": {"method": "r²SCAN", "surface_cells_of_wire_and_partner": [8, 9], "angle_between_their_shortest_lattice_vectors_deg": 45.0, "wire_strain_percent": 0, "partner_principal_strains_percent": [-0.2, -0.2], "wire_thickness_A": 14.6, "partner_thickness_A": 8.7, "wire_atoms_in_a_full_layer": 8, "wire_atoms_added_at_the_interface": -1, "wires_outer_layers": [{"atoms": 7, "spacing_from_the_partners_first_layer_A": 2.14}], "pairs_across_the_interface": {"W-N": {"shortest_A": 2.17, "within_2.8_A": {"pairs_per_nm2": 8.7, "mean_A": 2.23}}, "W-Ti": {"shortest_A": 2.57, "within_3.86_A": {"pairs_per_nm2": 39.8, "mean_A": 3.21}}}, "work_of_separation_J_m2": 2.54, "parted_face": "The faces keep the interface's own arrangement or number of atoms, so they aren't both perfect.", "work_of_adhesion_against_a_perfect_face_J_m2": 2.47, "work_of_parting_one_layer_within_the_wire_J_m2": 5.62, "found_by": "learned potentials' searches over translations and the number of the wire's atoms, with the lowest forms relaxed in r²SCAN. The orientation and termination were chosen, and the interface was kept sharp."}, "doubts": ["Some of these results are doubtful; see the notes after them."], "in_the_perfect_crystal": [{"defect": "N on a site", "searched": {"PET-MAD": {"starts": 5, "forms": 1}, "r²SCAN": {"forms": 1}}, "forms": [{"form": "A", "N": {"neighbours_A": {"W": [2.04, 2.14, 2.14, 2.14, 2.15]}, "next_atom_beyond_those_A": 3.46, "Voronoi_volume_A3": 13.1, "from_the_nearest_W_site_A": 1.36, "Bader_charge_e": -1.5}, "over_the_lowest_form_eV": {"r²SCAN": 0.0}}], "lowest_form_over_the_lowest_state_of_N_here_eV": {"r²SCAN": 0.93, "PBEsol": 0.8, "RPBE": 0.73}}, {"defect": "N as an interstitial", "searched": {"PET-MAD": {"starts": 18, "forms": 1, "paths": 9}, "r²SCAN": {"forms": 1, "paths": 1}}, "forms": [{"form": "A", "N": {"neighbours_A": {"W": [1.91, 1.91, 2.21, 2.21, 2.21, 2.21]}, "next_atom_beyond_those_A": 3.56, "Voronoi_volume_A3": 9.4, "Bader_charge_e": -1.66}, "over_the_lowest_form_eV": {"r²SCAN": 0.0}}], "lowest_form_over_the_lowest_state_of_N_here_eV": {"r²SCAN": 0.0, "PBEsol": 0.0, "RPBE": 0.0}, "main_hops": [{"hop": 1, "between_forms": ["A", "A"], "atoms_that_move_A": [["N", 1.59]], "N_at_the_top": {"neighbours_A": {"W": [1.95, 1.95, 1.95, 1.95]}, "next_atom_beyond_those_A": 2.89, "Voronoi_volume_A3": 10.0, "Bader_charge_e": -1.54}, "top_over_its_two_ends_eV": {"r²SCAN": [0.82, 0.82]}, "top_over_the_lowest_form_eV": {"r²SCAN": 0.82}}], "lowest_route_in_any_direction": {"hops_in_a_repeat": 2, "repeat_A": 3.17, "highest_hop": 1, "migration_barrier_eV": {"r²SCAN": 0.82, "PBEsol": 0.76, "RPBE": 0.68}}}], "at_the_interface": [{"defect": "N on a site", "searched": {"PET-MAD": {"starts": 39, "forms": 23}, "r²SCAN": {"forms": 2}}, "forms": [{"form": "A", "N": {"height_A": -2.21, "neighbours_A": {"W": [2.1, 2.12, 2.12, 2.24, 2.24]}, "next_atom_beyond_those_A": 3.33, "Voronoi_volume_A3": 13.3, "from_the_nearest_W_site_A": 1.18, "Bader_charge_e": -1.55}, "over_the_lowest_form_eV": {"r²SCAN": 0.0}}], "lowest_form_over_the_lowest_state_of_N_here_eV": {"r²SCAN": 1.0, "PBEsol": 1.09, "RPBE": 0.86}}, {"defect": "N as an interstitial", "searched": {"PET-MAD": {"starts": 224, "forms": 88, "paths": 477}, "r²SCAN": {"forms": 30, "paths": 26, "further_tops_looked_at": 49}}, "forms": [{"form": "A", "N": {"height_A": -1.08, "neighbours_A": {"W": [1.94, 1.99, 2.14, 2.14], "Ti": [2.21]}, "next_atom_beyond_those_A": 2.93, "Voronoi_volume_A3": 11.0, "Bader_charge_e": -1.57}, "over_the_lowest_form_eV": {"r²SCAN": 0.0}}, {"form": "B", "N": {"height_A": -1.1, "neighbours_A": {"W": [1.95, 2.01, 2.13, 2.13], "Ti": [2.24]}, "next_atom_beyond_those_A": 2.87, "Voronoi_volume_A3": 11.1, "Bader_charge_e": -1.56}, "over_the_lowest_form_eV": {"r²SCAN": 0.06}}, {"form": "C", "N": {"height_A": -1.1, "neighbours_A": {"W": [1.95, 2.01, 2.13, 2.13], "Ti": [2.24]}, "next_atom_beyond_those_A": 2.87, "Voronoi_volume_A3": 11.1, "Bader_charge_e": -1.56}, "over_the_lowest_form_eV": {"r²SCAN": 0.07}}, {"form": "D", "N": {"height_A": -1.1, "neighbours_A": {"W": [1.96, 1.99, 2.12, 2.14], "Ti": [2.21]}, "next_atom_beyond_those_A": 2.79, "Voronoi_volume_A3": 10.9, "Bader_charge_e": -1.57}, "over_the_lowest_form_eV": {"r²SCAN": 0.52}}, {"form": "E", "N": {"height_A": -0.84, "neighbours_A": {"Ti": [1.99], "W": [2.01, 2.05, 2.06, 2.08]}, "next_atom_beyond_those_A": 2.62, "Voronoi_volume_A3": 10.6, "Bader_charge_e": -1.59}, "over_the_lowest_form_eV": {"r²SCAN": 0.66}}, {"form": "F", "N": {"height_A": -0.82, "neighbours_A": {"W": [2.0, 2.05, 2.12, 2.13], "Ti": [2.01]}, "next_atom_beyond_those_A": 2.57, "Voronoi_volume_A3": 10.7, "Bader_charge_e": -1.59}, "over_the_lowest_form_eV": {"r²SCAN": 0.75}}, {"form": "G", "N": {"height_A": -1.11, "neighbours_A": {"W": [1.96, 1.99, 2.11, 2.13], "Ti": [2.26]}, "next_atom_beyond_those_A": 2.75, "Voronoi_volume_A3": 10.8, "Bader_charge_e": -1.55}, "atoms_between_sites": ["N", "W"], "host_atoms_well_off_their_sites": 1, "over_the_lowest_form_eV": {"r²SCAN": 0.82}}, {"form": "H", "N": {"height_A": -1.28, "neighbours_A": {"Ti": [1.89], "W": [2.06, 2.06, 2.08]}, "next_atom_beyond_those_A": 2.68, "Voronoi_volume_A3": 12.5, "Bader_charge_e": -1.47}, "over_the_lowest_form_eV": {"r²SCAN": 0.96}}, {"form": "I", "N": {"height_A": -1.1, "neighbours_A": {"W": [1.96, 1.98, 2.11, 2.13], "Ti": [2.25]}, "next_atom_beyond_those_A": 2.7, "Voronoi_volume_A3": 10.8, "Bader_charge_e": -1.55}, "atoms_between_sites": ["N", "W"], "host_atoms_well_off_their_sites": 1, "over_the_lowest_form_eV": {"r²SCAN": 0.97}}, {"form": "J", "N": {"height_A": -0.84, "neighbours_A": {"Ti": [1.99], "W": [2.01, 2.05, 2.07, 2.08]}, "next_atom_beyond_those_A": 2.6, "Voronoi_volume_A3": 10.8, "Bader_charge_e": -1.58}, "atoms_between_sites": ["N", "W"], "host_atoms_well_off_their_sites": 1, "over_the_lowest_form_eV": {"r²SCAN": 1.18}}, {"form": "K", "N": {"height_A": -1.31, "neighbours_A": {"Ti": [1.9], "W": [2.03, 2.06, 2.07]}, "next_atom_beyond_those_A": 2.65, "Voronoi_volume_A3": 12.1, "Bader_charge_e": -1.46}, "over_the_lowest_form_eV": {"r²SCAN": 1.2}}, {"form": "L", "N": {"height_A": -0.81, "neighbours_A": {"W": [2.0, 2.07, 2.11, 2.16], "Ti": [2.05]}, "next_atom_beyond_those_A": 2.48, "Voronoi_volume_A3": 10.7, "Bader_charge_e": -1.57}, "atoms_between_sites": ["N", "W"], "host_atoms_well_off_their_sites": 1, "over_the_lowest_form_eV": {"r²SCAN": 1.57}}, {"form": "M", "N": {"height_A": -1.32, "neighbours_A": {"Ti": [1.92], "W": [2.02, 2.06, 2.07]}, "next_atom_beyond_those_A": 2.67, "Voronoi_volume_A3": 11.8, "Bader_charge_e": -1.45}, "atoms_between_sites": ["N", "Ti", "W"], "host_atoms_well_off_their_sites": 2, "over_the_lowest_form_eV": {"r²SCAN": 1.71}}], "lowest_form_over_the_lowest_state_of_N_here_eV": {"r²SCAN": 0.0, "PBEsol": 0.0, "RPBE": 0.0}, "main_hops": [{"hop": 1, "between_forms": ["H", "F"], "atoms_that_move_A": [["N", 2.02]], "N_at_the_top": {"height_A": -1.01, "neighbours_A": {"Ti": [1.93], "W": [1.98, 2.14, 2.27]}, "next_atom_beyond_those_A": 2.62, "Voronoi_volume_A3": 12.4, "Bader_charge_e": -1.44}, "top_over_its_two_ends_eV": {"r²SCAN": [0.75, 0.95]}, "top_over_the_lowest_form_eV": {"r²SCAN": 1.71}}, {"hop": 2, "between_forms": ["I", "E"], "atoms_that_move_A": [["N", 1.2]], "N_at_the_top": {"height_A": -0.92, "neighbours_A": {"W": [1.96, 2.0, 2.05], "Ti": [2.02]}, "next_atom_beyond_those_A": 2.58, "Voronoi_volume_A3": 11.1, "Bader_charge_e": -1.53}, "top_over_its_two_ends_eV": {"r²SCAN": [0.81, 1.12]}, "top_over_the_lowest_form_eV": {"r²SCAN": 1.78}}, {"hop": 3, "between_forms": ["H", "K"], "atoms_that_move_A": [["N", 1.51]], "N_at_the_top": {"height_A": -1.22, "neighbours_A": {"Ti": [1.88], "W": [1.97]}, "next_atom_beyond_those_A": 2.32, "Voronoi_volume_A3": 13.1, "Bader_charge_e": -1.4}, "top_over_its_two_ends_eV": {"r²SCAN": [0.83, 0.59]}, "top_over_the_lowest_form_eV": {"r²SCAN": 1.79}}, {"hop": 4, "between_forms": ["C", "A"], "atoms_that_move_A": [["N", 2.43]], "N_at_the_top": {"height_A": -0.67, "neighbours_A": {"W": [1.96, 2.05, 2.19], "Ti": [2.21, 2.45], "N": [2.39]}, "next_atom_beyond_those_A": 2.61, "Voronoi_volume_A3": 10.6, "Bader_charge_e": -1.46}, "top_over_its_two_ends_eV": {"r²SCAN": [1.94, 2.02]}, "top_over_the_lowest_form_eV": {"r²SCAN": 2.02}}, {"hop": 5, "between_forms": ["M", "J"], "atoms_that_move_A": [["N", 1.77]], "N_at_the_top": {"height_A": -1.05, "neighbours_A": {"Ti": [1.97], "W": [2.03, 2.07, 2.17]}, "next_atom_beyond_those_A": 2.52, "Voronoi_volume_A3": 11.3, "Bader_charge_e": -1.47}, "top_over_its_two_ends_eV": {"r²SCAN": [0.39, 0.92]}, "top_over_the_lowest_form_eV": {"r²SCAN": 2.11}}, {"hop": 6, "between_forms": ["M", "L"], "atoms_that_move_A": [["N", 2.2]], "N_at_the_top": {"height_A": -1.2, "neighbours_A": {"Ti": [1.88], "W": [1.97]}, "next_atom_beyond_those_A": 2.27, "Voronoi_volume_A3": 13.3, "Bader_charge_e": -1.39}, "top_over_its_two_ends_eV": {"r²SCAN": [0.71, 0.85]}, "top_over_the_lowest_form_eV": {"r²SCAN": 2.43}}, {"hop": 7, "between_forms": ["A", "D"], "atoms_that_move_A": [["N", 2.37]], "N_at_the_top": {"height_A": -0.76, "neighbours_A": {"W": [1.93, 2.01, 2.19], "N": [2.34], "Ti": [2.4]}, "next_atom_beyond_those_A": 2.51, "Voronoi_volume_A3": 10.9, "Bader_charge_e": -1.42}, "top_over_its_two_ends_eV": {"r²SCAN": [2.43, 1.91]}, "top_over_the_lowest_form_eV": {"r²SCAN": 2.43}}, {"hop": 8, "between_forms": ["G", "I"], "atoms_that_move_A": [["N", 2.31]], "N_at_the_top": {"height_A": -1.77, "neighbours_A": {"W": [1.94, 1.95, 2.18]}, "next_atom_beyond_those_A": 2.45, "Voronoi_volume_A3": 12.5, "Bader_charge_e": -1.44}, "top_over_its_two_ends_eV": {"r²SCAN": [1.67, 1.52]}, "top_over_the_lowest_form_eV": {"r²SCAN": 2.48}}], "lowest_route_along_[010]": {"hops_in_a_repeat": 10, "repeat_A": {"[010]": 12.68, "[-100]": 0.0}, "highest_hop": 7, "migration_barrier_eV": {"r²SCAN": 2.43, "PBEsol": 2.37, "RPBE": 2.23}}, "lowest_route_along_[-100]": {"hops_in_a_repeat": 6, "repeat_A": {"[010]": 6.34, "[-100]": 6.34}, "highest_hop": 8, "migration_barrier_eV": {"r²SCAN": 2.48, "PBEsol": 2.37, "RPBE": 2.23}}}], "result": {"in the perfect crystal": {"carried_in_r²SCAN_by": "N as an interstitial", "activation_energy_eV": {"r²SCAN": 0.82, "PBEsol": 0.76, "RPBE": 0.68}}, "along [010]": {"carried_in_r²SCAN_by": "N as an interstitial", "activation_energy_eV": {"r²SCAN": 2.43, "PBEsol": 2.37, "RPBE": 2.23}}, "along [-100]": {"carried_in_r²SCAN_by": "N as an interstitial", "activation_energy_eV": {"r²SCAN": 2.48, "PBEsol": 2.37, "RPBE": 2.23}}, "segregation_energy_eV_negative_if_bound": {"r²SCAN": -3.4, "PBEsol": -3.26, "RPBE": -3.15}, "easiest_top_over_the_lowest_state_in_the_perfect_crystal_eV": {"r²SCAN": -0.97, "PBEsol": -0.89, "RPBE": -0.91}, "easiest_direction_less_the_perfect_crystal_eV": {"r²SCAN": 1.61, "PBEsol": 1.61, "RPBE": 1.56}, "agreement": "The methods agree on the sign. In r²SCAN, PBEsol and RPBE the activation energy is higher along the interface. They span 0.05 eV, or 3% of the largest.", "with_the_segregation_energy_counted": {"about": "That difference plus the segregation energy is the change in the activation energy of the flux of N, while it's dilute and in equilibrium with the perfect crystal. A strongly bound one soon fills its sites, and then gains less.", "easiest_direction_less_the_perfect_crystal_eV": {"r²SCAN": -1.79, "PBEsol": -1.65, "RPBE": -1.59}, "agreement": "The methods agree on the sign. In r²SCAN, PBEsol and RPBE that flux has a lower activation energy along the interface. They span 0.20 eV, or 11% of the largest."}, "log10_rates": {"about": "The common logarithm of (kT/h) exp(−E/kT), per second, with that activation energy as E. The prefactor is assumed, and entropies and correlation are left out, so it may be off by a few powers of ten.", "at_100_C": {"easiest direction": {"r²SCAN": -19.9, "PBEsol": -19.1, "RPBE": -17.2, "spread": 2.7}, "perfect crystal": {"r²SCAN": 1.8, "PBEsol": 2.6, "RPBE": 3.7, "spread": 1.9}}, "at_400_C": {"easiest direction": {"r²SCAN": -5.0, "PBEsol": -4.6, "RPBE": -3.5, "spread": 1.5}, "perfect crystal": {"r²SCAN": 7.0, "PBEsol": 7.5, "RPBE": 8.1, "spread": 1.1}}}}, "structures": {"of": "N as an interstitial, at the interface, relaxed in r²SCAN", "cell_A": [[6.3378, 6.3378, 0.0], [-6.3378, 6.3378, 0.0], [-0.3245, -0.1591, 23.2528]], "interface_at_z_A": 11.63, "symbols": "W W W W W W W W Ti N Ti N Ti N Ti N Ti N Ti N Ti N Ti N Ti N W W W W W W W W W W W W W W W W W W W W W W W W W W W W W W W W W W W W W W W W W W W W W W W W W W W W W W W W W W W W W W W Ti N Ti N Ti N Ti N Ti N Ti N Ti N Ti N Ti N Ti N Ti N Ti N Ti N Ti N Ti N Ti N Ti N Ti N Ti N Ti N Ti N Ti N Ti N Ti N Ti N Ti N Ti N N", "lowest_form_A": [[5.82, -5.66, 21.23], [5.84, -2.35, 21.23], [2.57, -2.35, 21.23], [2.66, 0.99, 21.28], [9.19, -2.43, 21.35], [8.93, 0.67, 21.23], [5.76, 1.0, 21.26], [5.55, 3.93, 21.37], [6.41, -4.27, 19.05], [-0.03, -0.02, 19.1], [2.07, -0.14, 19.0], [2.14, -2.21, 19.09], [4.22, -2.2, 18.96], [4.22, -4.28, 18.87], [10.56, -0.16, 19.13], [4.22, 4.1, 19.36], [6.41, 4.2, 19.0], [6.3, 1.95, 19.12], [8.38, 2.06, 19.04], [8.47, -0.02, 19.1], [8.36, -2.13, 18.97], [2.14, 1.96, 19.13], [4.22, 2.05, 19.14], [4.22, -0.14, 18.91], [6.37, -0.15, 19.0], [6.3, -2.21, 19.07], [7.36, -3.94, 22.76], [7.36, -0.79, 22.74], [4.21, -0.77, 22.72], [4.21, 2.37, 22.9], [10.54, -0.75, 22.84], [4.21, -3.96, 22.72], [7.39, 2.4, 22.76], [1.05, -0.79, 22.75], [9.27, -2.2, 1.15], [9.28, 0.98, 1.12], [6.13, 0.95, 1.13], [6.13, 4.14, 1.15], [6.12, -5.36, 1.12], [6.1, -2.2, 1.11], [2.96, -2.2, 1.11], [2.94, 0.95, 1.13], [10.87, -0.61, 2.72], [4.53, -3.79, 2.67], [7.71, 2.55, 2.69], [1.36, -0.62, 2.69], [7.69, -3.79, 2.69], [7.7, -0.62, 2.69], [4.53, -0.62, 2.67], [4.53, 2.55, 2.73], [9.28, 0.96, 4.28], [2.95, -2.2, 4.27], [6.12, 4.13, 4.29], [6.12, -5.38, 4.27], [6.12, -2.2, 4.27], [6.12, 0.97, 4.27], [2.94, 0.96, 4.28], [9.28, -2.2, 4.29], [4.53, -3.8, 5.83], [4.53, -0.61, 5.83], [1.36, -0.62, 5.86], [7.71, -3.79, 5.85], [7.7, -0.62, 5.84], [7.7, 2.55, 5.86], [4.53, 2.55, 5.9], [10.87, -0.62, 5.89], [6.11, -2.2, 7.42], [6.11, 0.97, 7.41], [2.95, 0.97, 7.43], [9.27, -2.2, 7.44], [9.29, 0.96, 7.43], [2.96, -2.2, 7.41], [6.12, 4.13, 7.45], [6.11, -5.38, 7.41], [7.67, -0.61, 9.01], [7.71, 2.54, 9.02], [4.53, 2.54, 9.12], [10.87, -0.62, 9.11], [4.56, -3.78, 8.98], [4.55, -0.62, 8.98], [1.38, -0.61, 9.02], [7.67, -3.8, 9.01], [9.25, 1.09, 10.56], [3.24, -2.2, 10.54], [6.45, 4.13, 10.64], [6.09, -5.17, 10.55], [6.09, 0.76, 10.55], [2.91, 0.84, 10.55], [8.85, -2.2, 10.65], [6.38, 2.08, 12.82], [6.29, -0.04, 12.57], [8.37, -0.13, 12.72], [8.43, -2.21, 12.67], [4.29, 4.13, 12.75], [4.24, 2.07, 12.81], [4.23, -0.13, 12.68], [4.15, -2.2, 12.51], [6.28, -2.2, 12.59], [6.29, -4.37, 12.57], [2.03, 2.06, 12.72], [2.15, -0.02, 12.7], [2.05, -2.2, 12.83], [8.49, 1.96, 12.7], [4.23, -4.28, 12.67], [10.57, -0.14, 12.8], [0.04, -0.15, 12.82], [6.36, 4.13, 12.77], [6.32, -0.09, 14.76], [6.32, -2.2, 14.7], [8.44, -2.2, 14.78], [2.09, 2.03, 14.83], [4.19, 2.0, 14.8], [4.22, -0.1, 14.79], [4.21, -2.2, 14.73], [4.22, -4.31, 14.79], [6.32, -4.32, 14.75], [-0.01, -0.09, 14.86], [2.15, -0.05, 14.82], [2.11, -2.2, 14.85], [8.49, 1.98, 14.81], [8.43, -0.1, 14.83], [10.53, -0.06, 14.79], [4.22, 4.13, 14.87], [6.32, 4.13, 14.88], [6.33, 2.02, 14.86], [6.32, -2.22, 16.88], [6.34, -4.31, 16.91], [2.14, 2.03, 16.99], [2.11, -0.08, 16.92], [4.22, -0.04, 16.95], [4.22, -2.2, 16.88], [4.23, -4.35, 16.96], [10.56, -0.11, 16.97], [-0.04, -0.06, 16.96], [6.32, 4.13, 16.96], [2.12, -2.22, 16.92], [8.43, 2.02, 16.93], [8.47, -0.07, 16.97], [8.44, -2.2, 16.92], [4.21, 4.12, 17.02], [4.22, 2.04, 16.98], [6.29, 2.01, 16.98], [6.33, -0.1, 16.9], [10.79, -2.21, 10.55]], "top_of_the_easiest_route_A": [[5.82, -5.66, 21.23], [5.84, -2.35, 21.23], [2.57, -2.35, 21.23], [2.66, 0.99, 21.28], [9.19, -2.43, 21.35], [8.93, 0.67, 21.23], [5.76, 1.0, 21.26], [5.55, 3.93, 21.37], [6.41, -4.27, 19.05], [-0.03, -0.02, 19.1], [2.07, -0.14, 19.0], [2.14, -2.21, 19.09], [4.22, -2.2, 18.96], [4.22, -4.28, 18.87], [10.56, -0.16, 19.13], [4.22, 4.1, 19.36], [6.41, 4.2, 19.0], [6.3, 1.95, 19.12], [8.38, 2.06, 19.04], [8.47, -0.02, 19.1], [8.36, -2.13, 18.97], [2.14, 1.96, 19.13], [4.22, 2.05, 19.14], [4.22, -0.14, 18.91], [6.37, -0.15, 19.0], [6.3, -2.21, 19.07], [7.35, -3.94, 22.76], [7.36, -0.78, 22.74], [4.21, -0.77, 22.72], [4.2, 2.37, 22.9], [10.54, -0.74, 22.83], [4.2, -3.95, 22.71], [7.39, 2.4, 22.76], [1.05, -0.78, 22.75], [9.26, -2.19, 1.14], [9.27, 0.99, 1.12], [6.12, 0.96, 1.12], [6.12, 4.15, 1.14], [6.11, -5.35, 1.12], [6.1, -2.19, 1.11], [2.95, -2.19, 1.11], [2.93, 0.96, 1.13], [10.86, -0.6, 2.71], [4.52, -3.77, 2.66], [7.69, 2.57, 2.69], [1.35, -0.6, 2.69], [7.68, -3.78, 2.69], [7.68, -0.6, 2.68], [4.52, -0.61, 2.67], [4.52, 2.56, 2.72], [9.27, 0.99, 4.27], [2.93, -2.18, 4.26], [6.1, 4.16, 4.28], [6.1, -5.35, 4.27], [6.1, -2.19, 4.26], [6.1, 0.99, 4.26], [2.93, 0.98, 4.28], [9.27, -2.18, 4.28], [4.51, -3.77, 5.83], [4.51, -0.59, 5.82], [1.34, -0.59, 5.86], [7.68, -3.77, 5.84], [7.68, -0.59, 5.82], [7.68, 2.58, 5.85], [4.5, 2.58, 5.87], [10.85, -0.59, 5.87], [6.1, -2.18, 7.4], [6.1, 0.99, 7.39], [2.91, 0.99, 7.45], [9.26, -2.17, 7.43], [9.27, 1.01, 7.43], [2.93, -2.18, 7.42], [6.09, 4.16, 7.42], [6.09, -5.34, 7.42], [7.62, -0.55, 8.94], [7.66, 2.6, 9.05], [4.5, 2.56, 9.01], [10.82, -0.57, 9.06], [4.53, -3.73, 8.99], [4.54, -0.6, 8.96], [1.3, -0.63, 9.05], [7.63, -3.72, 9.01], [9.21, 1.14, 10.56], [3.26, -2.14, 10.54], [6.1, 4.12, 10.54], [6.08, -5.15, 10.54], [6.13, 0.71, 10.55], [2.92, 0.77, 10.56], [9.03, -2.0, 10.55], [6.36, 2.06, 12.82], [6.3, -0.06, 12.57], [8.39, -0.13, 12.73], [8.46, -2.18, 12.62], [4.26, 4.07, 12.82], [4.28, 2.02, 13.02], [4.24, -0.11, 12.71], [4.16, -2.2, 12.53], [6.31, -2.21, 12.56], [6.32, -4.37, 12.56], [2.12, 2.08, 12.64], [2.14, -0.05, 12.7], [2.03, -2.25, 12.81], [8.49, 1.95, 12.68], [4.25, -4.29, 12.66], [10.58, -0.16, 12.84], [0.03, -0.17, 12.79], [6.32, 4.11, 12.69], [6.33, -0.1, 14.77], [6.33, -2.21, 14.69], [8.44, -2.22, 14.81], [2.1, 2.02, 14.82], [4.21, 1.98, 14.9], [4.23, -0.12, 14.81], [4.22, -2.22, 14.72], [4.23, -4.31, 14.78], [6.34, -4.33, 14.73], [0.0, -0.09, 14.84], [2.15, -0.06, 14.79], [2.12, -2.21, 14.83], [8.49, 1.98, 14.8], [8.44, -0.11, 14.84], [10.54, -0.06, 14.79], [4.22, 4.13, 14.9], [6.33, 4.13, 14.87], [6.35, 2.01, 14.88], [6.32, -2.22, 16.88], [6.35, -4.31, 16.91], [2.13, 2.02, 17.0], [2.11, -0.09, 16.92], [4.22, -0.06, 16.96], [4.23, -2.21, 16.88], [4.24, -4.36, 16.96], [10.56, -0.11, 16.98], [-0.03, -0.06, 16.96], [6.33, 4.13, 16.96], [2.13, -2.22, 16.91], [8.44, 2.02, 16.93], [8.47, -0.08, 16.97], [8.44, -2.21, 16.92], [4.22, 4.13, 17.02], [4.22, 2.04, 17.02], [6.31, 2.0, 17.0], [6.34, -0.1, 16.91], [10.1, -3.58, 10.86]]}, "notes_on_the_results": {"doubts": ["For N on a site, at the interface: the host can rebuild around it into a structure that is 0.06 eV lower in r²SCAN, at the relaxations' settings. That was set aside, so its forms here are only metastable."]}, "run_times": ["search for forms and paths on the learned potential PET-MAD, 27 runs (128 to 144 atoms): 1 to 1,248 s each on 8 vCPUs (AMD EPYC, AMD EPYC 9755, Intel Xeon).", "search for forms and paths on the learned potential PET-MAD, 2 runs (144 atoms): 49 to 4,466 s each on 16 vCPUs (AMD EPYC 9755, Intel Xeon).", "force constants on the learned potential PET-MAD, from which DFT's optimiser starts, 20 runs (143 to 144 atoms): 40 to 206 s each on 8 vCPUs (AMD EPYC, AMD EPYC 9755, Intel Xeon).", "r²SCAN relaxations of forms, paths and saddles in the DFT code, 27 runs (143 to 144 atoms): 20 to 281 s each on one H100.", "r²SCAN single point, with a search for lower electronic states, in the DFT code, 25 runs (128 to 144 atoms): 38 to 84 s each on one H100.", "PBEsol stresses of the perfect crystal, for its lattice, in the DFT code (1 atoms): 4 s on 16 vCPUs (AMD EPYC).", "PBEsol single point, with a search for lower electronic states, in the DFT code, 8 runs (129 to 144 atoms): 16 to 43 s each on one H100.", "RPBE stresses of the perfect crystal, for its lattice, in the DFT code (1 atoms): 5 s on 16 vCPUs (AMD EPYC).", "RPBE single point, with a search for lower electronic states, in the DFT code, 8 runs (129 to 144 atoms): 18 to 36 s each on one H100.", "r²SCAN single point, with a search for lower electronic states, in the DFT code, 2 runs (128 to 143 atoms): 710 to 775 s each on 16 vCPUs (Intel Xeon).", "PBEsol single point, with a search for lower electronic states, in the DFT code, 3 runs (128 to 143 atoms): 151 to 383 s each on 16 vCPUs (Intel Xeon, Intel Xeon 6975P-C).", "RPBE single point, with a search for lower electronic states, in the DFT code, 3 runs (128 to 143 atoms): 161 to 358 s each on 16 vCPUs (AMD EPYC 9R45, Intel Xeon, Intel Xeon 6975P-C).", "r²SCAN relaxations of forms, paths and saddles in the DFT code, 3 runs (128 to 129 atoms): 402 to 772 s each on 8 vCPUs (AMD EPYC 9755)."]}